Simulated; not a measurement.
{"formula": "La8Si3Sb3", "space_group": "C2", "property": "plasma frequency and Fermi velocity", "method": {"name": "r²SCAN+rVV10", "program": "The DFT code and BoltzTraP2 26.3.1", "known_error": "In our tests on 28 metals, its plasma frequencies missed the measured ones by 13% in the median and were mostly too high, most of all in the magnets Fe and FeSn, at 1.7 and 2.6 times the measured."}, "notes": ["BoltzTraP2 interpolated the bands from 366 irreducible k-points. The sums over the Fermi surface are at 300 K, without spin–orbit coupling. The plasma frequency is Drude's, unscreened. All electrons are taken to have one mean free path λ, which isn't calculated. Correlations that make electrons heavier are left out."], "structure": {"cell": {"a": 13.367, "b": 9.459, "c": 9.567, "beta": 135.03}, "sites": [["La", "4c", 0.0583, 0, 0.3738], ["La", "4c", 0.0615, 0.3548, 0.2295], ["La", "4c", 0.1779, 0.7435, 0.1015], ["La", "4c", 0.1924, 0.614, 0.7698], ["Si", "2a", 0, 0.0475, 0], ["Si", "4c", 0.249, 0.4294, 0.1249], ["Sb", "2b", 0, 0.3093, 0.5], ["Sb", "4c", 0.129, 0.6765, 0.3813]], "relaxed_in": "r²SCAN+rVV10", "starting_structure": "a guess, made by putting other elements into another crystal's structure, and relaxing or resizing it with learned potentials"}, "values": {"plasma_frequency_eV": 1.86, "rms_fermi_velocity_1e5_m_per_s": 1.98, "resistivity_times_mean_free_path_1e-16_ohm_m2": 30.8, "lowest_plasma_frequency_eV": 1.29, "highest_plasma_frequency_eV": 2.25, "resistivity_times_mean_free_path_along_best_axis_1e-16_ohm_m2": 22.5, "resistivity_times_mean_free_path_along_worst_axis_1e-16_ohm_m2": 52.6}, "ground_state": {"method": "r²SCAN+rVV10", "program": "dft", "energy_above_hull_meV_per_atom": 7, "magnetic_order": "none"}, "notes_on_the_results": {"notes": ["The plasma frequency is 2.25 eV normal to the bc plane, 1.90 along b and 1.29 along c, with a root mean square of 1.86. On their own k-mesh, these sums have 1.03 states per eV and atom at the Fermi level.", "The resistivity times λ is 22.5 × 10⁻¹⁶ Ω m² normal to the bc plane, 29.6 along b and 52.6 along c, with a harmonic mean of 30.8."]}, "run_times": {"this_property": ["r²SCAN+rVV10 single point with band energies, 5 runs (14 atoms, 105 k-points): from 29 s (bands at 57 k-points) to 1.9 min (bands at 320 k-points) on 16 vCPUs (AMD EPYC), summing to 6.9 min.", "BoltzTraP2, band interpolation and Boltzmann transport, 3 runs (14 atoms, 8 bands): from 3 s (57 irreducible k-points) to 4 s (366 irreducible k-points) on 4 vCPUs (AMD EPYC), summing to 11 s.", "Together these used 1.9 vCPU-hours."]}}